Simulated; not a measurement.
{"property": "energy of slip along a plane", "host": "PbS", "host_structure": "rock-salt", "slip": "slip by 1/2[1 -1 0] on (1 1 1)", "series": ["The slip by 1/2[1 -1 0] on (1 1 1) in rock-salt crystals", "Slip in rock-salt PbS"], "definition": "It's the generalised stacking-fault energy: the excess over the perfect crystal, for each unit of area, as the crystal above a plane slips on that below. Its highest value is the unstable fault energy, and isn't a dislocation's Peierls barrier. On the straight path the atoms and the cell relax only along the normal. Its second half mirrors its first. On the free path they also relax sideways, at right angles to the vector. No atom relaxes along the vector, and the plane keeps its smallest cell, so a lower route may exist.", "method": "r²SCAN, with plane waves and PAW, in a leaning periodic cell of 12 atoms with no vacuum, and one slip plane in its 21 Å. The learned potential PET-MAD mapped 165 shifts, up to 1.5 Å to either side of the straight path. Its lowest route gave the free path's starts. The plane waves faded out smoothly about a cutoff of 330 eV, with Gaussian smearing of 0.05 eV, and energies are taken to zero width. It was relaxed on 7×7×1 (generalised) k-points, and its energy is on 11×11×1 (generalised). The DFT code's search for lower electronic states ran on each final structure, and included magnetic ones. HSE06, PBEsol and LDA repeated the highest points as single points on r²SCAN's structures, at 300, 300 and 300 eV. The structures were scaled by 0.988 for PBEsol and 0.979 for LDA, which brings the pure host to that functional's own volume. HSE06 took the coarser mesh, and its energies add r²SCAN's change from that to the finer one. There is no spin–orbit coupling, and no vibration or temperature. Neighbours are listed out to 3.64 Å, or to 1.22 times the nearest one's distance if that is more.", "known_errors": "The energy of slip hasn't been checked against measurements. Cells half as long again moved six curves' tops by 0.3% on average. A search on a wider grid, with about four times the points, found no lower unbroken path for any of 20 curves drawn at random.", "doubts": ["Some of these results are doubtful; see the notes after them."], "geometry_r2SCAN": {"vector_in_the_printed_cells_ang": [2.112, -3.659, 0.0], "its_length_ang": 4.225, "gap_between_the_atomic_planes_ang": 1.725}, "straight_path": {"highest_energy_mJ_per_m2": {"r2SCAN": 514, "HSE06": 489, "PBEsol": 619, "LDA": 694}, "agreement": "The methods agree on the sign. They span 205, or 35% of their mean size.", "its_share_of_the_vector": 0.5, "steepest_slope_r2SCAN_GPa": 4.08, "curve_r2SCAN": {"share_of_the_vector": [0.062, 0.125, 0.188, 0.25, 0.312, 0.375, 0.438, 0.5], "energy_mJ_per_m2": [46.0, 144, 250, 344, 418, 472, 504, 514], "restoring_stress_GPa": [3.04, 3.98, 3.8, 3.21, 2.42, 1.61, 0.8, 0.0], "expansion_along_the_normal_ang": [0.08, 0.27, 0.49, 0.66, 0.8, 0.9, 0.95, 0.97], "gap_on_the_mesh_eV": [1.36, 1.35, 1.3, 1.25, 1.2, 1.16, 1.15, 1.02], "shortest_distance_across_the_plane_ang": ["Pb–S 2.88", "Pb–S 2.84", "Pb–S 2.83", "Pb–S 2.82", "Pb–S 2.82", "Pb–S 2.82", "Pb–S 2.82", "Pb–S 2.82"]}, "at_the_highest_point_r2SCAN": {"on_the_coarser_mesh_mJ_per_m2": 514, "nearest_inequivalent_atoms": [{"element": "Pb", "height_ang": -4.8, "neighbours_ang": "3 S at 2.859, 3 S at 3.175", "bader_charge_e": 1.04}, {"element": "S", "height_ang": -2.77, "neighbours_ang": "3 Pb at 2.862, 3 Pb at 3.175", "bader_charge_e": -1.03}, {"element": "Pb", "height_ang": -1.27, "neighbours_ang": "1 S at 2.825, 3 S at 2.862", "bader_charge_e": 1.0}, {"element": "S", "height_ang": 1.27, "neighbours_ang": "1 Pb at 2.825, 3 Pb at 2.845", "bader_charge_e": -1.02}, {"element": "Pb", "height_ang": 2.74, "neighbours_ang": "3 S at 2.845, 3 S at 3.183", "bader_charge_e": 1.06}, {"element": "S", "height_ang": 4.78, "neighbours_ang": "3 Pb at 2.859, 3 Pb at 3.183", "bader_charge_e": -1.05}], "cell_ang": [[4.225, 0.0, 0.0], [2.112, 3.659, 0.0], [-1.056, 1.829, 21.665]], "atoms_ang": ["S 4.225 2.439 0.652", "Pb 2.112 1.220 2.144", "S 2.112 3.659 4.180", "Pb 4.225 2.439 5.672", "S 2.112 1.220 7.706", "Pb 2.112 3.659 9.202", "S 3.169 4.269 11.750", "Pb 1.056 3.049 13.214", "S 3.169 1.829 15.260", "Pb 3.169 4.269 16.750", "S 1.056 3.049 18.789", "Pb 3.169 1.829 20.280"]}}, "free_path": {"highest_energy_mJ_per_m2": {"r2SCAN": 324, "HSE06": 320, "PBEsol": 358, "LDA": 393}, "agreement": "The methods agree on the sign. They span 73, or 21% of their mean size.", "its_share_of_the_vector": 0.38, "curve_r2SCAN": {"share_of_the_vector": [0.062, 0.125, 0.188, 0.25, 0.312, 0.375, 0.438, 0.5, 0.562, 0.625, 0.688, 0.75, 0.812, 0.875, 0.938], "energy_mJ_per_m2": [44.0, 128, 209, 271, 309, 324, 320, 313, 320, 324, 309, 271, 209, 128, 44.0], "restoring_stress_GPa": [2.77, 3.21, 2.72, 1.9, 0.98, 0.18, -0.34, 0.0, 0.34, -0.18, -0.98, -1.9, -2.72, -3.21, -2.77], "expansion_along_the_normal_ang": [0.07, 0.22, 0.37, 0.45, 0.5, 0.5, 0.45, 0.41, 0.45, 0.5, 0.5, 0.45, 0.37, 0.22, 0.07], "move_to_the_side_ang": [0.06, 0.2, 0.35, 0.52, 0.71, 0.9, 1.1, 1.24, 1.1, 0.9, 0.71, 0.52, 0.35, 0.2, 0.06], "gap_on_the_mesh_eV": [1.35, 1.31, 1.27, 1.25, 1.25, 1.28, 1.3, 1.32, 1.3, 1.28, 1.25, 1.25, 1.27, 1.31, 1.35], "shortest_distance_across_the_plane_ang": ["Pb–S 2.92", "Pb–S 2.92", "Pb–S 2.95", "Pb–S 2.98", "Pb–S 3.02", "Pb–S 3.07", "Pb–S 3.10", "Pb–S 3.19", "Pb–S 3.10", "Pb–S 3.07", "Pb–S 3.02", "Pb–S 2.98", "Pb–S 2.95", "Pb–S 2.92", "Pb–S 2.92"]}, "at_the_highest_point_r2SCAN": {"on_the_coarser_mesh_mJ_per_m2": 325, "nearest_inequivalent_atoms": [{"element": "Pb", "height_ang": -4.59, "neighbours_ang": "2 S at 2.888, 1 S at 2.894, 1 S at 3.109, 2 S at 3.116", "bader_charge_e": 1.05}, {"element": "S", "height_ang": -2.66, "neighbours_ang": "2 Pb at 2.902, 1 Pb at 2.925, 1 Pb at 3.109, 2 Pb at 3.116", "bader_charge_e": -1.05}, {"element": "Pb", "height_ang": -1.07, "neighbours_ang": "2 S at 2.902, 1 S at 2.925, 1 S at 3.069, 1 S at 3.076", "bader_charge_e": 1.03}, {"element": "S", "height_ang": 1.07, "neighbours_ang": "2 Pb at 2.888, 1 Pb at 2.929, 1 Pb at 3.069, 1 Pb at 3.076", "bader_charge_e": -1.04}, {"element": "Pb", "height_ang": 2.64, "neighbours_ang": "2 S at 2.888, 1 S at 2.929, 1 S at 3.094, 2 S at 3.130", "bader_charge_e": 1.06}, {"element": "S", "height_ang": 4.59, "neighbours_ang": "2 Pb at 2.886, 1 Pb at 2.899, 1 Pb at 3.094, 2 Pb at 3.130", "bader_charge_e": -1.06}], "cell_ang": [[4.225, 0.0, 0.0], [2.112, 3.659, 0.0], [1.57, -0.923, 21.194]], "atoms_ang": ["S 4.256 2.457 0.717", "Pb 2.141 1.236 2.269", "S 4.258 0.019 4.204", "Pb 4.254 2.456 5.755", "S 2.147 1.239 7.690", "Pb 4.243 0.011 9.276", "S 5.822 1.532 11.423", "Pb 3.682 0.296 12.993", "S 3.708 2.751 14.936", "Pb 5.811 1.526 16.486", "S 3.713 0.314 18.424", "Pb 3.709 2.751 19.974"]}}, "perfect_crystal_r2SCAN": {"space_group": "Fm-3m (225)", "unstrained_cell_to_which_the_indices_refer": {"a_ang": 5.975, "b_ang": 5.975, "c_ang": 5.975, "alpha": 90.0, "beta": 90.0, "gamma": 90.0}, "bulk_modulus_at_fixed_shape_and_sites_GPa": 58, "unstrained_gap_eV": 0.69, "atoms": [{"element": "S", "neighbours_ang": "6 Pb at 2.987", "bader_charge_e": -1.06}, {"element": "Pb", "neighbours_ang": "6 S at 2.987", "bader_charge_e": 1.06}]}, "notes_on_the_results": {"doubts": ["Bonds far from the fault changed by up to 0.13 Å (4%), so the crystal is soft or unstable, and the energy depends on the cell's height."]}, "run_times": ["r²SCAN relaxation of the perfect crystal, in the DFT code (2 atoms): 12 s on 8 vCPUs (AMD EPYC).", "a search of paths of slip on the learned potential PET-MAD (8 atoms): 28 s on 16 vCPUs (Intel Xeon).", "r²SCAN single points of the perfect crystal, in the DFT code (12 atoms): 10 s on 8 vCPUs (Intel Xeon).", "r²SCAN relaxations and single points along a slip, in the DFT code, 3 runs (12 atoms): 67 to 708 s each on 16 vCPUs (AMD EPYC 9755, Intel Xeon).", "HSE06 single points on r²SCAN's structures, in the DFT code (12 atoms): 178 s on 16 vCPUs (AMD EPYC 9755).", "PBEsol search for the perfect crystal's volume, in the DFT code (2 atoms): 6 s on 8 vCPUs (AMD EPYC 9755).", "PBEsol single points on r²SCAN's structures, in the DFT code (12 atoms): 47 s on 16 vCPUs (Intel Xeon Platinum 8488C).", "LDA search for the perfect crystal's volume, in the DFT code (2 atoms): 5 s on 8 vCPUs (AMD EPYC 9755).", "LDA single points on r²SCAN's structures, in the DFT code (12 atoms): 52 s on 16 vCPUs (Intel Xeon Platinum 8488C)."]}